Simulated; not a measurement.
{"series": "Guests on Te's site in Mg3CdTe4 (P-43m)", "what_changes": "the guest", "about": "These values are gathered from the members' own records, and the series may have further members that aren't given here. A pair of members is compared in the methods that have both. The methods disagree on it if two put it in opposite orders, each by more than any stated margin, and it's otherwise too close to tell if one is within that margin. Signs are counted likewise. A percentage is null where the mean size is within the margin. Agreement between methods doesn't show that they're right.", "quantities": [{"quantity": "the donor level, at which it stops being positive, in eV below the conduction-band bottom", "methods_and_checks": ["Each member is one guest atom in a supercell at one k-point, corrected for the cell's size, and usually by a larger cell in r²SCAN, which in narrow gaps has four. With VASP its structures were searched for in PBEsol and relaxed in r²SCAN, with rVV10 where that is named. The hybrids HSE06 and DD-RSH-CAM, in our DFT code, start mainly from those and from each other's, and r²SCAN's levels are set against HSE06's band edges, so the three aren't independent. Spin–orbit coupling is left out. Where an element has several sites, members may be on different ones. A value that isn't settled is left out, and the members' own records have further doubts. On 104 measured levels r²SCAN was 14% of the gap off on average, which passed our mark. It missed on 3d metals on a site and in Ge. On 105 measured levels HSE06 was 13% of the gap off on average, which passed our mark. It missed on 3d metals on a site, on interstitials and in Ge. On 98 measured levels DD-RSH-CAM was 16% of the gap off on average, which passed our mark. It missed on 3d metals on a site, on interstitials, in Ge, on single acceptors, on interstitial hydrogen and on 3d metals. The tests of the method as it's run here weren't blind: the calculation, and our rules for which values count, were refined after results on those cases had been seen, though nothing was fitted to them. In earlier blind tests against measurement, all three passed our mark on hydrogen and missed it on single donors, and r²SCAN passed it on 3d metals and missed it on single acceptors. A level in the gap is never negative, so the tally of signs says nothing here."], "members": [{"member": "H", "note": "It is (+1/−1) in each method.", "r²SCAN+rVV10": 0.89, "HSE06": 0.82, "DD-RSH-CAM": 1.08}, {"member": "B", "note": "It is (+2/0) in each method. It was also given starting structures that our other runs suggested, which other members may have lacked.", "r²SCAN+rVV10": 2.08, "HSE06": 1.93, "DD-RSH-CAM": 2.25}, {"member": "N", "note": "None is counted, though there may be one, in r²SCAN+rVV10.", "HSE06": 2.52, "DD-RSH-CAM": 3.05}, {"member": "O", "note": "It rests on a trapped carrier's orbital in r²SCAN+rVV10. None was found in HSE06.", "r²SCAN+rVV10": 2.67, "DD-RSH-CAM": 3.24}, {"member": "F", "note": "It is (+1/−1) in each method.", "r²SCAN+rVV10": 0.92, "HSE06": 0.82, "DD-RSH-CAM": 1.09}, {"member": "Si", "note": "It is (+2/0) in each method.", "r²SCAN+rVV10": 1.99, "HSE06": 1.88, "DD-RSH-CAM": 2.2}, {"member": "P", "note": "It is (+1/−1) in HSE06 and DD-RSH-CAM. It isn't settled in r²SCAN+rVV10.", "HSE06": 2.22, "DD-RSH-CAM": 2.52}, {"member": "S", "note": "None was found in each method."}, {"member": "Cl", "note": "It is (+1/−1) in HSE06 and DD-RSH-CAM. It isn't settled in r²SCAN+rVV10.", "HSE06": 0.4, "DD-RSH-CAM": 0.66}, {"member": "Ge", "note": "It is (+2/0) in HSE06.", "r²SCAN+rVV10": 2.03, "HSE06": 1.93, "DD-RSH-CAM": 2.23}, {"member": "As", "note": "It is (+1/−1) in HSE06. It isn't settled in r²SCAN+rVV10.", "HSE06": 2.14, "DD-RSH-CAM": 2.46}, {"member": "Se", "note": "None was found in each method."}, {"member": "Br", "note": "It is (+1/−1) in DD-RSH-CAM. It isn't settled in r²SCAN+rVV10 and HSE06.", "DD-RSH-CAM": 0.53}, {"member": "Sn", "note": "It is (+2/0) in each method.", "r²SCAN+rVV10": 1.82, "HSE06": 1.75, "DD-RSH-CAM": 2.05}, {"member": "Sb", "r²SCAN+rVV10": 2.39, "HSE06": 2.19, "DD-RSH-CAM": 2.5}, {"member": "I", "note": "It is (+1/−1) in each method.", "r²SCAN+rVV10": 0.15, "HSE06": 0.12, "DD-RSH-CAM": 0.34}, {"member": "Bi", "r²SCAN+rVV10": 2.16, "HSE06": 2.21, "DD-RSH-CAM": 2.51}], "agreement": {"margin": 0.05, "all methods": {"on_each_member's_sign": {"agree": 14, "disagree": 0}, "on_each_pair's_order": {"agree": 78, "disagree": 0, "too_close_to_tell": 9}}, "HSE06 against DD-RSH-CAM": {"on_each_member's_sign": {"agree": 13, "disagree": 0}, "on_each_pair's_order": {"agree": 69, "disagree": 0, "too_close_to_tell": 9}, "mean_difference": -0.308, "mean_absolute_difference_as_percent_of_the_mean_size": 16.1, "mean_absolute_difference_in_changes_between_members_as_percent_of_their_mean_size": 7.1}, "r²SCAN+rVV10 against DD-RSH-CAM": {"on_each_member's_sign": {"agree": 10, "disagree": 0}, "on_each_pair's_order": {"agree": 40, "disagree": 0, "too_close_to_tell": 5}, "mean_difference": -0.239, "mean_absolute_difference_as_percent_of_the_mean_size": 12.3, "mean_absolute_difference_in_changes_between_members_as_percent_of_their_mean_size": 13.2}}}, {"quantity": "the acceptor level, at which it turns negative, in eV above the valence-band top", "methods_and_checks": ["Each member is one guest atom in a supercell at one k-point, corrected for the cell's size, and usually by a larger cell in r²SCAN, which in narrow gaps has four. With VASP its structures were searched for in PBEsol and relaxed in r²SCAN, with rVV10 where that is named. The hybrids HSE06 and DD-RSH-CAM, in our DFT code, start mainly from those and from each other's, and r²SCAN's levels are set against HSE06's band edges, so the three aren't independent. Spin–orbit coupling is left out. Where an element has several sites, members may be on different ones. A value that isn't settled is left out, and the members' own records have further doubts. On 104 measured levels r²SCAN was 14% of the gap off on average, which passed our mark. It missed on 3d metals on a site and in Ge. On 105 measured levels HSE06 was 13% of the gap off on average, which passed our mark. It missed on 3d metals on a site, on interstitials and in Ge. On 98 measured levels DD-RSH-CAM was 16% of the gap off on average, which passed our mark. It missed on 3d metals on a site, on interstitials, in Ge, on single acceptors, on interstitial hydrogen and on 3d metals. The tests of the method as it's run here weren't blind: the calculation, and our rules for which values count, were refined after results on those cases had been seen, though nothing was fitted to them. In earlier blind tests against measurement, all three passed our mark on hydrogen and missed it on single donors, and r²SCAN passed it on 3d metals and missed it on single acceptors. A level in the gap is never negative, so the tally of signs says nothing here."], "members": [{"member": "H", "note": "It is (+1/−1) in each method.", "r²SCAN+rVV10": 1.86, "HSE06": 1.94, "DD-RSH-CAM": 2.28}, {"member": "B", "note": "It was also given starting structures that our other runs suggested, which other members may have lacked.", "r²SCAN+rVV10": 1.34, "HSE06": 1.33, "DD-RSH-CAM": 1.74}, {"member": "N", "note": "It rests on a trapped carrier's orbital in r²SCAN+rVV10.", "r²SCAN+rVV10": 0.38, "HSE06": 0.36, "DD-RSH-CAM": 0.9}, {"member": "O", "r²SCAN+rVV10": 2.5, "HSE06": 2.61, "DD-RSH-CAM": 2.94}, {"member": "F", "note": "It is (+1/−1) in each method.", "r²SCAN+rVV10": 1.83, "HSE06": 1.93, "DD-RSH-CAM": 2.27}, {"member": "Si", "r²SCAN+rVV10": 1.4, "HSE06": 1.38, "DD-RSH-CAM": 1.72}, {"member": "P", "note": "It is (+1/−1) in HSE06 and DD-RSH-CAM. It rests on a trapped carrier's orbital in r²SCAN+rVV10.", "r²SCAN+rVV10": 0.7, "HSE06": 0.54, "DD-RSH-CAM": 0.83}, {"member": "S", "note": "None was found in each method."}, {"member": "Cl", "note": "It is (+1/−1) in HSE06 and DD-RSH-CAM. It isn't settled in r²SCAN+rVV10.", "HSE06": 2.35, "DD-RSH-CAM": 2.7}, {"member": "Ge", "r²SCAN+rVV10": 1.47, "HSE06": 1.47, "DD-RSH-CAM": 1.8}, {"member": "As", "note": "It is (+1/−1) in HSE06. It rests on a trapped carrier's orbital in r²SCAN+rVV10.", "r²SCAN+rVV10": 0.87, "HSE06": 0.61, "DD-RSH-CAM": 0.91}, {"member": "Se", "note": "None was found in each method."}, {"member": "Br", "note": "It is (+1/−1) in DD-RSH-CAM. It isn't settled in r²SCAN+rVV10 and HSE06.", "DD-RSH-CAM": 2.83}, {"member": "Sn", "r²SCAN+rVV10": 1.73, "HSE06": 1.7, "DD-RSH-CAM": 2.03}, {"member": "Sb", "r²SCAN+rVV10": 0.99, "HSE06": 0.92, "DD-RSH-CAM": 1.22}, {"member": "I", "note": "It is (+1/−1) in each method.", "r²SCAN+rVV10": 2.6, "HSE06": 2.63, "DD-RSH-CAM": 3.02}, {"member": "Bi", "r²SCAN+rVV10": 1.21, "HSE06": 1.13, "DD-RSH-CAM": 1.43}], "agreement": {"margin": 0.05, "all methods": {"on_each_member's_sign": {"agree": 14, "disagree": 0}, "on_each_pair's_order": {"agree": 86, "disagree": 1, "too_close_to_tell": 4}}, "HSE06 against DD-RSH-CAM": {"on_each_member's_sign": {"agree": 14, "disagree": 0}, "on_each_pair's_order": {"agree": 86, "disagree": 1, "too_close_to_tell": 4}, "mean_difference": -0.349, "mean_absolute_difference_as_percent_of_the_mean_size": 19.0, "mean_absolute_difference_in_changes_between_members_as_percent_of_their_mean_size": 7.2}, "r²SCAN+rVV10 against DD-RSH-CAM": {"on_each_member's_sign": {"agree": 13, "disagree": 0}, "on_each_pair's_order": {"agree": 74, "disagree": 1, "too_close_to_tell": 3}, "mean_difference": -0.324, "mean_absolute_difference_as_percent_of_the_mean_size": 18.2, "mean_absolute_difference_in_changes_between_members_as_percent_of_their_mean_size": 18.6}}}, {"quantity": "formation energy from the elements at 0 K, with the Fermi level in mid-gap, in eV", "methods_and_checks": ["The guest comes from its element at 0 K, and any atom that it replaces returns to its own, so no compound limits their chemical potentials. The Fermi level is in the middle of HSE06's gap, and each method has its own lowest charge there. The elements have r²SCAN's structures and magnetic orders in each method, but for weak moments and moves worth under 0.05 eV, and any change that r²SCAN found in a larger supercell is added in each. Unless it's noted otherwise, the r²SCAN and rev-vdW-DF2 values are VASP's, shifted by our DFT code's difference from it on single points in r²SCAN. The HSE06 value comes from the same code and supercells as its levels, with no dispersion forces. The rev-vdW-DF2 value comes from single points in VASP on r²SCAN's structures and spins, at each charge within 0.5 eV of the lowest in r²SCAN. HSE06's and rev-vdW-DF2's formation energies haven't been checked against measurements."], "members": [{"member": "H", "r²SCAN+rVV10": 2.81, "HSE06": 2.71, "rev-vdW-DF2": 2.45}, {"member": "B", "note": "It was also given starting structures that our other runs suggested, which other members may have lacked.", "r²SCAN+rVV10": 5.94, "HSE06": 6.12, "rev-vdW-DF2": 5.51}, {"member": "N", "r²SCAN+rVV10": 1.96, "HSE06": 2.33, "rev-vdW-DF2": 1.49}, {"member": "O", "r²SCAN+rVV10": -1.75, "HSE06": -1.53, "rev-vdW-DF2": -2.14}, {"member": "F", "r²SCAN+rVV10": -2.4, "HSE06": -2.38, "rev-vdW-DF2": -2.54}, {"member": "Si", "note": "The charge in mid-gap is 0 in r²SCAN+rVV10, 0 in HSE06, −1 in rev-vdW-DF2.", "r²SCAN+rVV10": 4.3, "HSE06": 4.39, "rev-vdW-DF2": 3.89}, {"member": "P", "r²SCAN+rVV10": 1.43, "HSE06": 1.45, "rev-vdW-DF2": 1.17}, {"member": "S", "r²SCAN+rVV10": -0.78, "HSE06": -0.68, "rev-vdW-DF2": -0.91}, {"member": "Cl", "HSE06": -0.65}, {"member": "Ge", "r²SCAN+rVV10": 3.79, "HSE06": 3.87, "rev-vdW-DF2": 3.43}, {"member": "As", "r²SCAN+rVV10": 1.44, "HSE06": 1.48, "rev-vdW-DF2": 1.24}, {"member": "Se", "r²SCAN+rVV10": -0.62, "HSE06": -0.58, "rev-vdW-DF2": -0.66}, {"member": "Sn", "r²SCAN+rVV10": 3.63, "HSE06": 3.76, "rev-vdW-DF2": 3.34}, {"member": "Sb", "r²SCAN+rVV10": 2.03, "HSE06": 2.02, "rev-vdW-DF2": 1.86}, {"member": "I", "r²SCAN+rVV10": 0.14, "HSE06": 0.19, "rev-vdW-DF2": 0.1}, {"member": "Bi", "r²SCAN+rVV10": 2.53, "HSE06": 2.51, "rev-vdW-DF2": 2.3}], "agreement": {"margin": 0.1, "all methods": {"on_each_member's_sign": {"agree": 14, "disagree": 0, "too_close_to_tell": 1}, "on_each_pair's_order": {"agree": 101, "disagree": 1, "too_close_to_tell": 3}}, "r²SCAN+rVV10 against HSE06": {"on_each_member's_sign": {"agree": 15, "disagree": 0}, "on_each_pair's_order": {"agree": 102, "disagree": 0, "too_close_to_tell": 3}, "mean_difference": -0.0807, "mean_absolute_difference_as_percent_of_the_mean_size": 4.1, "mean_absolute_difference_in_changes_between_members_as_percent_of_their_mean_size": 4.5}, "rev-vdW-DF2 against HSE06": {"on_each_member's_sign": {"agree": 14, "disagree": 0, "too_close_to_tell": 1}, "on_each_pair's_order": {"agree": 101, "disagree": 1, "too_close_to_tell": 3}, "mean_difference": -0.342, "mean_absolute_difference_as_percent_of_the_mean_size": 14.2, "mean_absolute_difference_in_changes_between_members_as_percent_of_their_mean_size": 9.0}}}, {"quantity": "its charge with the Fermi level in mid-gap", "methods_and_checks": ["Each member is one guest atom in a supercell at one k-point, corrected for the cell's size, and usually by a larger cell in r²SCAN, which in narrow gaps has four. With VASP its structures were searched for in PBEsol and relaxed in r²SCAN, with rVV10 where that is named. The hybrids HSE06 and DD-RSH-CAM, in our DFT code, start mainly from those and from each other's, and r²SCAN's levels are set against HSE06's band edges, so the three aren't independent. Spin–orbit coupling is left out. Where an element has several sites, members may be on different ones. A value that isn't settled is left out, and the members' own records have further doubts. On 104 measured levels r²SCAN was 14% of the gap off on average, which passed our mark. It missed on 3d metals on a site and in Ge. On 105 measured levels HSE06 was 13% of the gap off on average, which passed our mark. It missed on 3d metals on a site, on interstitials and in Ge. On 98 measured levels DD-RSH-CAM was 16% of the gap off on average, which passed our mark. It missed on 3d metals on a site, on interstitials, in Ge, on single acceptors, on interstitial hydrogen and on 3d metals. The tests of the method as it's run here weren't blind: the calculation, and our rules for which values count, were refined after results on those cases had been seen, though nothing was fitted to them. In earlier blind tests against measurement, all three passed our mark on hydrogen and missed it on single donors, and r²SCAN passed it on 3d metals and missed it on single acceptors. In the tallies, a charge of 0 or two equal charges count as too close to tell."], "members": [{"member": "H", "r²SCAN+rVV10": 1.0, "HSE06": 1.0, "DD-RSH-CAM": 1.0}, {"member": "B", "note": "It was also given starting structures that our other runs suggested, which other members may have lacked.", "r²SCAN+rVV10": -1.0, "HSE06": -1.0, "DD-RSH-CAM": 0.0}, {"member": "N", "r²SCAN+rVV10": -1.0, "HSE06": -1.0, "DD-RSH-CAM": -1.0}, {"member": "O", "r²SCAN+rVV10": 0.0, "HSE06": 0.0, "DD-RSH-CAM": 0.0}, {"member": "F", "r²SCAN+rVV10": 1.0, "HSE06": 1.0, "DD-RSH-CAM": 1.0}, {"member": "Si", "r²SCAN+rVV10": 0.0, "HSE06": 0.0, "DD-RSH-CAM": 0.0}, {"member": "P", "r²SCAN+rVV10": -1.0, "HSE06": -1.0, "DD-RSH-CAM": -1.0}, {"member": "S", "r²SCAN+rVV10": 0.0, "HSE06": 0.0, "DD-RSH-CAM": 0.0}, {"member": "Cl", "HSE06": 1.0, "DD-RSH-CAM": 1.0}, {"member": "Ge", "r²SCAN+rVV10": 0.0, "HSE06": 0.0, "DD-RSH-CAM": 0.0}, {"member": "As", "r²SCAN+rVV10": -1.0, "HSE06": -1.0, "DD-RSH-CAM": -1.0}, {"member": "Se", "r²SCAN+rVV10": 0.0, "HSE06": 0.0, "DD-RSH-CAM": 0.0}, {"member": "Br", "DD-RSH-CAM": 1.0}, {"member": "Sn", "r²SCAN+rVV10": 0.0, "HSE06": 0.0, "DD-RSH-CAM": 0.0}, {"member": "Sb", "r²SCAN+rVV10": -1.0, "HSE06": -1.0, "DD-RSH-CAM": -1.0}, {"member": "I", "r²SCAN+rVV10": 1.0, "HSE06": 1.0, "DD-RSH-CAM": 1.0}, {"member": "Bi", "r²SCAN+rVV10": -1.0, "HSE06": -1.0, "DD-RSH-CAM": -1.0}], "agreement": {"all methods": {"on_each_member's_sign": {"agree": 9, "disagree": 0, "too_close_to_tell": 7}, "on_each_pair's_order": {"agree": 78, "disagree": 0, "too_close_to_tell": 42}}, "HSE06 against DD-RSH-CAM": {"on_each_member's_sign": {"agree": 9, "disagree": 0, "too_close_to_tell": 7}, "on_each_pair's_order": {"agree": 78, "disagree": 0, "too_close_to_tell": 42}, "mean_difference": -0.0625, "mean_absolute_difference_as_percent_of_the_mean_size": 11.1, "mean_absolute_difference_in_changes_between_members_as_percent_of_their_mean_size": 14.6}, "r²SCAN+rVV10 against DD-RSH-CAM": {"on_each_member's_sign": {"agree": 8, "disagree": 0, "too_close_to_tell": 7}, "on_each_pair's_order": {"agree": 66, "disagree": 0, "too_close_to_tell": 39}, "mean_difference": -0.0667, "mean_absolute_difference_as_percent_of_the_mean_size": 12.5, "mean_absolute_difference_in_changes_between_members_as_percent_of_their_mean_size": 16.3}}}, {"quantity": "the distance from the guest to its nearest atom at that charge, in Å", "methods_and_checks": ["It is VASP's, in the first supercell, after a search in PBEsol, and wasn't checked against measurement. Each functional relaxes from the last one's structure, and stops once it's predicted to gain under 8 meV more (16 in r²SCAN, after its first step), so distances may be a few hundredths of an Å off its own minimum, or still the last one's."], "members": [{"member": "H", "r²SCAN+rVV10": 1.92}, {"member": "B", "note": "It was also given starting structures that our other runs suggested, which other members may have lacked.", "r²SCAN+rVV10": 2.26}, {"member": "N", "r²SCAN+rVV10": 2.04}, {"member": "O", "r²SCAN+rVV10": 1.95}, {"member": "F", "r²SCAN+rVV10": 1.91}, {"member": "Si", "r²SCAN+rVV10": 2.56}, {"member": "P", "r²SCAN+rVV10": 2.47}, {"member": "S", "r²SCAN+rVV10": 2.5}, {"member": "Ge", "r²SCAN+rVV10": 2.61}, {"member": "As", "r²SCAN+rVV10": 2.53}, {"member": "Se", "r²SCAN+rVV10": 2.6}, {"member": "Sn", "r²SCAN+rVV10": 2.75}, {"member": "Sb", "r²SCAN+rVV10": 2.71}, {"member": "I", "r²SCAN+rVV10": 2.94}, {"member": "Bi", "r²SCAN+rVV10": 2.76}]}]}